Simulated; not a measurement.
{"formula": "La3Y3Al22", "space_group": "Cm", "property": "Bader charges", "method": {"name": "r²SCAN, with Bader's analysis of the density", "program": "our DFT code", "known_error": "In our tests on over 100 crystals, our DFT code's and VASP's mean charges of an element differed by 0.01 e in the median, and by about 0.3 e at most, in perchlorates, where our DFT code's match a calculation with all the electrons."}, "notes": ["Sites are numbered by element in the order of the structure's list, and are given only where an element's atoms differ by 0.05 e or more.", "A Bader charge is not an oxidation state: in a salt it's usually smaller, and in an alloy it also counts how the atoms share the space.", "Our own script averages the atoms' charges, and gives any maximum of the density on a bond between two like atoms of a non-metal or metalloid to those atoms.", "Electrons between the atoms, as in an electride, count as an atom's unless the density has a maximum there."], "values": {"mean_charges_e": {"La": 1.18, "Y": 1.53, "Al": -0.37}, "charges_of_unlike_sites_e": {"Al1": -0.39, "Al2": -0.16, "Al3": -0.4, "Al4": -0.58, "Al5": -0.17, "Al6": -0.43, "Al7": -0.53, "Al8": -0.5, "Al9": -0.36, "Al10": -0.18, "Al11": -0.49, "Al12": -0.39, "Al13": -0.11, "Al14": -0.36, "Al15": -0.44, "Al16": -0.21, "Al17": -0.37, "Al18": -0.48, "Al19": -0.47, "Al20": -0.42, "Al21": -0.19, "Al22": -0.48}, "mean_basin_volumes_Å3": {"La": 22.4, "Y": 17.3, "Al": 20.2}}, "structure": {"cell": {"a": 16.274, "b": 4.419, "c": 16.26, "beta": 105.08}, "sites": [["La", "2a", 0, 0, 0], ["La", "2a", 0.1865, 0, 0.8141], ["La", "2a", 0.5008, 0, 0.4996], ["Y", "2a", 0.3431, 0, 0.655], ["Y", "2a", 0.6859, 0, 0.314], ["Y", "2a", 0.8435, 0, 0.159], ["Al", "2a", 0.0479, 0, 0.227], ["Al", "2a", 0.095, 0, 0.405], ["Al", "2a", 0.142, 0, 0.5847], ["Al", "2a", 0.1963, 0, 0.1759], ["Al", "2a", 0.1998, 0, 0.0156], ["Al", "2a", 0.273, 0, 0.4522], ["Al", "2a", 0.3277, 0, 0.3069], ["Al", "2a", 0.3585, 0, 0.0088], ["Al", "2a", 0.4129, 0, 0.8583], ["Al", "2a", 0.4888, 0, 0.3008], ["Al", "2a", 0.4912, 0, 0.1416], ["Al", "2a", 0.5453, 0, 0.7268], ["Al", "2a", 0.5932, 0, 0.9073], ["Al", "2a", 0.6406, 0, 0.09], ["Al", "2a", 0.6944, 0, 0.6703], ["Al", "2a", 0.6997, 0, 0.5096], ["Al", "2a", 0.7732, 0, 0.9554], ["Al", "2a", 0.8274, 0, 0.8038], ["Al", "2a", 0.8593, 0, 0.5074], ["Al", "2a", 0.914, 0, 0.3595], ["Al", "2a", 0.9869, 0, 0.8001], ["Al", "2a", 0.9922, 0, 0.6408]], "relaxed_in": "r²SCAN", "starting_structure": "a guess, made by putting other elements into another crystal's structure, and relaxing or resizing it with learned potentials"}, "ground_state": {"method": "r²SCAN", "program": "our DFT code", "energy_above_hull_meV_per_atom": 23, "magnetic_order": "none"}, "run_times": {"this_property": ["Our DFT code, r²SCAN single point with Bader charges (28 atoms, 180 k-points): 57 s on 16 vCPUs (AMD EPYC)."]}}